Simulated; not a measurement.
{"property": "nucleation of a metal on a surface: a small cluster", "metal": "Mn", "atoms": 2, "substrate": "Si(100)-(2×1), with one H on each dimer atom", "series": ["Mn clusters on Si(100)-(2×1), with one H on each dimer atom, by the number of atoms", "Clusters of 2 atoms on Si(100)-(2×1), with one H on each dimer atom, by the metal", "Clusters of 2 Mn atoms, by the substrate"], "slab": "The slab was cut from the bulk crystal, with 7 atomic layers and an H-capped back. The lowest 2 layers and their H are held. Its cell has 80 atoms. This is the flat monohydride, whereas a wafer that was last cleaned in HF is rougher and richer in H.", "method": "Plane-wave PAW DFT, with a dipole correction, a 2×2 k-mesh shifted off Γ and 0.03 eV of Gaussian smearing, from which the energies are extrapolated to none. r²SCAN+rVV10 (cutoff 510 eV) chose the structures. PBEsol (510 eV) and rev-vdW-DF2 (510 eV) relaxed those again wherever they give a value, with no wider search. All are on r²SCAN+rVV10's lattice. HSE06+D3(BJ) (510 eV) gives single points on r²SCAN+rVV10's structures. In the DFT code each final energy had a search for lower electronic states with collinear spins, which doesn't try every magnetic order. There is no spin–orbit, zero-point or thermal term, and no vibrations were calculated. The free atom is in each method's lowest state, which needn't be the real atom's.", "search": "The learned potentials PET-MAD-S v1.6.0 and PET-OMat-S v1.0.0 (with D3) and a third one relaxed 486 random, grown and altered starts, some of them as deep as the lone adatom, and any that split or came within 4.3 Å of its periodic image was dropped. r²SCAN+rVV10 at 450 eV on a 1×1 k-mesh shifted off Γ began to relax 19 of their low structures, and went on with 4, of which 2 had the full settings. A potential also chose some of the relaxations' steps, but every structure here ends on DFT's own forces (at most 0.06 eV/Å, or 0.08 in the other relaxed methods). The lone adatom was relaxed from a structure that another search had found. The lowest cluster was relaxed from a structure that another search had found.", "definitions": "On the learned potentials most of this metal's clusters break bonds of this surface, so flat and heaped ones aren't compared. The energies are of the lowest structure that was met by relaxing clusters onto the surface, and include any reaction, so the binding against free atoms is only a lower bound. A positive binding is a gain.", "known_errors": "This method missed our own marks against measurements. In r²SCAN+rVV10, dimers' binding on metals had a median error of 47% (0.09 eV; always guessing the measured median gives 34%), too strong in 6 of 14, with the right sign in 10 of 11 changes over 0.1 eV. Lone atoms' binding, nearly all on metals, had a median error of 26% (0.53 eV; always guessing the measured median gives 15%), too strong in 21 of 26, with the right sign in 48 of 62 changes over 0.1 eV. Whether the flat cluster of six is the lower gave the observed wetting in 50 of 59 pairs, and wrongly said 'wets' in 9 and 'does not wet' in 0, while guessing that metals alone are wetted gets 50. No nitride, silica or passivated face was among these. A search of twice the effort from another seed, on 5 random pairs of this sort, ended over 0.1 eV lower for 3 of 10 structures and as much higher for 1 (by at most 0.6 eV, or 4% of that one's binding against free atoms).", "doubts": ["Some of these results are doubtful; see the notes after them."], "energies_eV": {"binding per atom, against lone adatoms": {"r²SCAN+rVV10": 0.2, "PBEsol": 0.18, "rev-vdW-DF2": 0.27}, "binding per atom, against free atoms": {"r²SCAN+rVV10": 1.96, "PBEsol": 3.17, "rev-vdW-DF2": 2.31}}, "agreement_on_the_sign": {"binding per atom, against lone adatoms": "all 3 methods agree"}, "structures_in_r²SCAN+rVV10": {"surface_cell_ang": [[10.87, 0.0], [0.0, 10.87]], "lowest": {"shape": "a line", "distances_between_neighbours_ang": [2.88], "each_atom's_nearest_in_the_slab_ang": ["Si 2.42, Si 2.43, Si 2.47, Si 2.56, Si 2.58, Si 2.62", "Si 2.43, Si 2.43, Si 2.47, Si 2.56, Si 2.58, Si 2.62"], "heights_over_the_clean_slab's_highest_atom_but_H_ang": [-2.33, -2.33], "slab_bonds_parted": {"Si–Si": 1}, "largest_move_of_a_slab_atom_but_H_ang": 1.0, "bader_charge_e": 1.01, "atoms'_Hirshfeld_moments_muB": [3.1, 3.1], "moment_of_the_cell_muB": 6.0, "highest_filled_and_lowest_empty_level_on_the_mesh_from_the_vacuum_eV": [-4.38, -3.78], "binding_within_the_cluster_lifted_off_and_frozen_eV": 0.45, "binding_of_that_frozen_cluster_to_the_slab_eV": 3.46, "distance_to_its_periodic_image_ang": 9.1, "atoms_from_its_middle_ang": ["Mn -1.02 -1.02 0.00", "Mn 1.02 1.02 0.00"], "nearest_slab_atoms_ang": ["Si -0.38 0.37 1.88", "Si 1.37 -1.37 -0.28", "Si -1.42 1.42 -0.12", "Si -0.04 2.74 -1.57", "Si -2.74 0.04 -1.57", "Si -0.77 -1.96 2.39", "Si 1.96 0.77 2.39", "Si 0.03 -2.71 -1.70", "Si 2.71 -0.03 -1.70", "Si 2.82 2.61 1.09", "Si -2.61 -2.82 1.09", "Si 1.33 1.37 -2.97", "Si -1.37 -1.33 -2.97", "Si 1.35 4.05 -0.14", "Si -4.05 -1.35 -0.14", "Si -1.33 -4.10 -0.41", "Si 4.10 1.33 -0.41"]}}, "states_in_HSE06+D3(BJ)": {"lowest": {"moment_of_the_cell_muB": 6.0, "highest_filled_and_lowest_empty_level_on_the_mesh_from_the_vacuum_eV": [-4.39, -3.62]}, "clean slab": {"band_edges_from_the_vacuum_on_a_2x2_mesh_through_Gamma_eV": [-5.43, -3.59]}}, "lone_adatom": {"binding_against_the_free_atom_eV": {"r²SCAN+rVV10": 1.76, "PBEsol": 3.0, "rev-vdW-DF2": 2.04}, "in_r²SCAN+rVV10": {"each_atom's_nearest_in_the_slab_ang": ["Si 2.40, Si 2.40, Si 2.41, Si 2.47, Si 2.61, Si 2.63"], "heights_over_the_clean_slab's_highest_atom_but_H_ang": [-3.9], "largest_move_of_a_slab_atom_but_H_ang": 0.16, "bader_charge_e": 0.44, "atoms'_Hirshfeld_moments_muB": [2.7], "moment_of_the_cell_muB": 3.0, "highest_filled_and_lowest_empty_level_on_the_mesh_from_the_vacuum_eV": [-4.21, -3.73]}}, "free_atom's_unpaired_electrons": {"r²SCAN+rVV10": 5.0, "PBEsol": 5.0, "rev-vdW-DF2": 5.0, "HSE06+D3(BJ)": 5.0}, "clean_slab_in_r²SCAN+rVV10": {"band_edges_from_the_vacuum_on_a_2x2_mesh_through_Gamma_eV": [-5.19, -3.77]}, "notes_on_the_results": {"doubts": ["The lone adatom lies 3.9 Å below the slab's highest atom but H, and so in the surface or a hollow of it.", "An atom of the lowest cluster lies 2.3 Å below the slab's highest atom but H, and so in the surface or a hollow of it.", "The cluster that the energies use lies wholly beneath the slab's top layer, so they say nothing of how the metal binds to this surface or wets it.", "In r²SCAN+rVV10 the lone adatom has sunk into the surface, while 2 of the 2 atoms of the cluster that the energies use lie over 1.5 Å higher. So its bindings against lone adatoms include the cost of bringing those up, and don't say how atoms bind when they meet on top of the surface.", "No energy in HSE06+D3(BJ) is given that would use r²SCAN+rVV10's lowest cluster of 2. ", "On the learned potentials, bonds of the slab parted under 100% of the clusters of four that were let down on it. Such structures are many, so a lower one may well have been missed, for the lone adatom too."]}, "run_times": ["relaxations with a learned potential, and not DFT, 3 runs (81 to 82 atoms): 5 to 12 s each on one shared H100.", "search for a cluster's structures on the learned potential PET-MAD-S v1.6.0, 2 runs (81 to 82 atoms): 285 to 1,100 s each on 8 vCPUs (AMD EPYC, Intel Xeon).", "search for a cluster's structures on the learned potential PET-OMat-S v1.0.0, 2 runs (81 to 82 atoms): 189 to 713 s each on 8 vCPUs (AMD EPYC, Intel Xeon).", "r²SCAN+rVV10 points of a first look at a cluster, in the DFT code, 8 runs (81 to 82 atoms): 99 to 245 s each on 8 vCPUs (AMD EPYC, AMD EPYC 9755, Intel Xeon).", "r²SCAN+rVV10 points of a first look at a cluster (first steps chosen on PET-MAD-S v1.6.0, corrected to them), in the DFT code, 7 runs (81 to 82 atoms): 96 to 299 s each on 8 vCPUs (AMD EPYC, AMD EPYC 9755, Intel Xeon).", "r²SCAN+rVV10 points of a first look at a cluster (first steps chosen on PET-OMat-S v1.0.0, corrected to them), in the DFT code, 5 runs (81 to 82 atoms): 96 to 194 s each on 8 vCPUs (AMD EPYC, AMD EPYC 9755).", "r²SCAN+rVV10 points that relax a cluster, in the DFT code (82 atoms): 72 s on 8 vCPUs (AMD EPYC).", "r²SCAN+rVV10 points that relax a cluster (first steps chosen on PET-OMat-S v1.0.0, corrected to them), in the DFT code, 3 runs (81 to 82 atoms): 55 to 421 s each on 8 vCPUs (AMD EPYC, AMD EPYC 9755).", "r²SCAN+rVV10 points that relax a cluster, with the search for lower states, in the DFT code (82 atoms): 614 s on 16 vCPUs (Intel Xeon).", "search for a cluster's structures at the lone adatom's depth, on the learned potential PET-MAD-S v1.6.0, 3 runs (82 atoms): 101 to 125 s each on 16 vCPUs (AMD EPYC, Intel Xeon).", "search for a cluster's structures at the lone adatom's depth, on the learned potential PET-OMat-S v1.0.0, 3 runs (82 atoms): 47 to 97 s each on 16 vCPUs (AMD EPYC, Intel Xeon).", "r²SCAN+rVV10 points of a first look at a cluster (first steps chosen on PET-MAD-S v1.6.0, corrected to them), in the DFT code, 4 runs (82 atoms): 18 to 28 s each on one H100.", "r²SCAN+rVV10 points of a first look at a cluster (first steps chosen on PET-OMat-S v1.0.0, corrected to them), in the DFT code, 3 runs (82 atoms): 18 to 27 s each on one H100.", "r²SCAN+rVV10 points that relax a cluster (first steps chosen on PET-MAD-S v1.6.0, corrected to them), in the DFT code (82 atoms): 23 s on one H100.", "r²SCAN+rVV10 points that relax a cluster (first steps chosen on PET-OMat-S v1.0.0, corrected to them), in the DFT code (82 atoms): 26 s on one H100.", "r²SCAN+rVV10 points that relax a cluster, with the search for lower states (first steps chosen on PET-OMat-S v1.0.0, corrected to them), in the DFT code (82 atoms): 27 s on one H100.", "PBEsol points that relax a cluster, with the search for lower states (first steps chosen on PET-OMat-S v1.0.0, corrected to them), in the DFT code (82 atoms): 29 s on one H100.", "rev-vdW-DF2 points that relax a cluster, with the search for lower states (first steps chosen on PET-OMat-S v1.0.0, corrected to them), in the DFT code (82 atoms): 23 s on one H100.", "HSE06+D3(BJ) single point of a cluster on its slab, with the search for lower states, in the DFT code, 4 runs (81 to 82 atoms): 36 to 46 s each on one H100.", "r²SCAN+rVV10 single points of a cluster lifted off its slab, with the search for lower states, in the DFT code, 2 runs (2 atoms): 13 to 20 s each on one H100.", "r²SCAN+rVV10 points that relax a cluster, with the search for lower states, in the DFT code, 3 runs (81 to 82 atoms): 19 to 31 s each on one H100.", "PBEsol points that relax a cluster, with the search for lower states, in the DFT code, 2 runs (81 to 82 atoms): 16 to 19 s each on one H100.", "rev-vdW-DF2 points that relax a cluster, with the search for lower states, in the DFT code, 2 runs (81 to 82 atoms): 20 s each on one H100.", "r²SCAN+rVV10 relaxation of a clean slab (80 atoms): 55 s on 16 vCPUs (AMD EPYC).", "test of whether clusters break a slab's bonds, on the learned potential PET-MAD-S v1.6.0 (84 atoms): 197 s on 4 vCPUs (Intel Xeon).", "test of whether clusters break a slab's bonds, on the learned potential PET-OMat-S v1.0.0 (84 atoms): 200 s on 4 vCPUs (Intel Xeon).", "drawing of a cluster's random starts, 5 runs (81 to 83 atoms): 2 to 5 s each on 4 vCPUs (AMD EPYC, Intel Xeon).", "r²SCAN+rVV10 points that relax a cluster (first steps chosen on PET-MAD-S v1.6.0, corrected to them), in the DFT code (81 atoms): 177 s on 8 vCPUs (AMD EPYC 9755).", "r²SCAN+rVV10 points that relax a cluster, with the search for lower states (first steps chosen on PET-MAD-S v1.6.0, corrected to them), in the DFT code (81 atoms): 707 s on 16 vCPUs (Intel Xeon).", "r²SCAN+rVV10 points that relax a cluster, with the search for lower states (first steps chosen on PET-OMat-S v1.0.0, corrected to them), in the DFT code (81 atoms): 290 s on 16 vCPUs (Intel Xeon 6975P-C).", "PBEsol relaxation of a clean slab, 2 runs (80 atoms): 13 to 35 s each on 16 vCPUs (AMD EPYC).", "PBEsol points that relax a cluster, with the search for lower states (first steps chosen on PET-MAD-S v1.6.0, corrected to them), in the DFT code (81 atoms): 210 s on 16 vCPUs (Intel Xeon).", "rev-vdW-DF2 relaxation of a clean slab, 2 runs (80 atoms): 22 to 52 s each on 16 vCPUs (AMD EPYC).", "rev-vdW-DF2 points that relax a cluster, with the search for lower states (first steps chosen on PET-MAD-S v1.6.0, corrected to them), in the DFT code (81 atoms): 204 s on 16 vCPUs (Intel Xeon).", "r²SCAN+rVV10 single point of a clean slab, with the search for lower states, in the DFT code (80 atoms): 62 s on 16 vCPUs (AMD EPYC).", "r²SCAN+rVV10 states of a free atom in the DFT code (1 atoms): 39 s on 8 vCPUs (AMD EPYC).", "r²SCAN+rVV10 single point of a clean slab, for its band edges, in the DFT code (80 atoms): 10 s on one H200.", "PBEsol single point of a clean slab, with the search for lower states, in the DFT code (80 atoms): 42 s on 16 vCPUs (AMD EPYC).", "PBEsol states of a free atom in the DFT code (1 atoms): 24 s on 8 vCPUs (Intel Xeon).", "rev-vdW-DF2 single point of a clean slab, with the search for lower states, in the DFT code (80 atoms): 49 s on 16 vCPUs (AMD EPYC).", "rev-vdW-DF2 states of a free atom in the DFT code (1 atoms): 78 s on 8 vCPUs (Intel Xeon).", "HSE06+D3(BJ) single point of a clean slab, with the search for lower states, in the DFT code (80 atoms): 26 s on one H200.", "HSE06+D3(BJ) states of a free atom in the DFT code (1 atoms): 58 s on 8 vCPUs (Intel Xeon).", "HSE06+D3(BJ) single point of a clean slab, for its band edges, in the DFT code (80 atoms): 11 s on one H100."]}